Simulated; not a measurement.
{"formula": "Cr2Se9", "space_group": "C2/c", "property": "magnetic ground state among collinear orders", "method": {"name": "r²SCAN+rVV10", "program": "dft", "known_error": "On insulators without a U in our tests, it told rightly whether a magnet has a net moment or is an antiferromagnet in 124 of 135, missed measured ordered moments by 0.4 μB on average, and gave an order to 9 of 22 that really have none. Its competing phases and elements may have used any of our builds. Put on one zero, their energies agreed within 0.13 meV per atom in nine of ten, but about one magnetic run in fifty ended in another state."}, "notes": ["The moments are spins alone, and a site's is that within a sphere whose radius is about 0.4 of its atom's shortest bond.", "A label such as Se1 counts that element's sites, in the structure's order.", "Without a U, the gap in r²SCAN+rVV10 of a compound with moments on an open d shell can be several times too narrow."], "caution": "Some of these results are doubtful; see the notes after them.", "values": {"magnetic_order": "antiferromagnetic", "kind_of_order_is_decided_in_this_method": true, "net_moment_μB_per_formula_unit": 0.0, "site_moments_μB": {"Cr": [2.33, -2.33], "Se1": [0.1, -0.1], "Se2": [0.04, -0.04], "Se3": [0.03, -0.03], "Se4": [0.03, -0.03]}, "list_of_orders": [{"order": "the ground state's order (spins opposed in all of the Cr–Cr pairs at 3.12 Å, none at 3.95 Å, none at 6.03 Å and none at 6.21 Å)", "energy_meV_per_magnetic_atom": -54}, {"order": "spins opposed in all of the Cr–Cr pairs at 3.12 Å, none at 3.95 Å, none at 6.03 Å and all at 6.21 Å", "energy_meV_per_magnetic_atom": -53}, {"order": "spins opposed in all of the Cr–Cr pairs at 3.12 Å, none at 3.95 Å, all at 6.03 Å and half at 6.21 Å", "energy_meV_per_magnetic_atom": -53}, {"order": "spins opposed in all of the Cr–Cr pairs at 3.12 Å, all at 3.95 Å, all at 6.03 Å and all at 6.21 Å", "energy_meV_per_magnetic_atom": -33}, {"order": "parallel spins", "energy_meV_per_magnetic_atom": 0}]}, "structure": {"cell": {"a": 10.744, "b": 12.004, "c": 8.559, "beta": 92.95}, "sites": [["Cr", "8f", 0.1198, 0.2328, 0.4399], ["Se", "4e", 0, 0.101, 0.25], ["Se", "8f", 0.0752, 0.1562, 0.9668], ["Se", "8f", 0.0854, 0.3373, 0.0573], ["Se", "8f", 0.189, 0.3434, 0.6776], ["Se", "8f", 0.2401, 0.4118, 0.4353]], "relaxed_in": "r²SCAN+rVV10", "starting_structure": "a guess, made by putting other elements into another crystal's structure, and relaxing or resizing it with learned potentials"}, "ground_state": {"method": "r²SCAN+rVV10", "program": "dft", "energy_above_hull_meV_per_atom": 158}, "notes_on_the_results": {"notes": ["By their coarse meshes of k-points, the list's energies can be several meV off.", "The crystal's relaxation moved far from the starting structure.", "Started from a learned potential's guess instead, DFT relaxes the crystal into another form, with space group C2/c and 27.73 Å³ per atom, which is 7 meV per atom lower, and which the energy above the hull doesn't count. That form is antiferromagnetic, with moments of up to 2.36 μB within atomic spheres.", "Spins are opposed in all of the Cr–Cr pairs at 2.96 Å and in none at 4.04 Å. The spins form alternating (102) layers, 2.0 Å apart.", "This is the lowest state found from 16 collinear starts. The list's distances and energies, per Cr, are from rougher runs with fewer k-points, on the structure relaxed from parallel spins. With the two compared states relaxed and with the full k-points, this state lies 76 meV per Cr below parallel spins. The list leaves out further states, from −31 up."]}}